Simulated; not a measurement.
{"material": "P2₁/m MoTe₂(001) on P6₃/mmc WS₂(0001)", "family": "metals on semiconductors and insulators", "design": {"substrate": "WS2", "film": "MoTe2 P2_1/m", "fit": 1}, "method": "One abrupt interface between two stoichiometric slabs in vacuum, at 0 K, with the film strained to the substrate. Indices are on the axes of each space group's standard setting. Each crystal was relaxed beforehand in r²SCAN+rVV10 in VASP. The learned potential PET-MAD ranked its faces and endings, and with D3 chose the arrangement, and but for magnetic metals and some other magnets set the film's thinning and inner displacements and each slab's far face, which DFT holds as they are. r²SCAN+rVV10 in our DFT code (PAW, 480 eV, dipole correction) relaxed up to 6 Å on each side of the interface, and the same atoms of each slab alone, for up to three pairs of endings. The values are those of the pair with the highest work of separation less the cost of its two cuts, which is the potential's less what the bare slabs gain in DFT. Band edges are those of the unstrained bulk crystals in HSE06, plus any spin–orbit shift from r²SCAN in VASP, lined up by the atoms' potentials in each slab's middle, and followed to the interface along any field there.", "check_against_measurements": {"summary": "The barriers were compared with published measurements on 249 pairs, whatever face was measured and with a pair's two barriers related by its measured gap, and were 0.45 eV off for electrons and 0.53 for holes (root mean square), with the largest misses on wide gaps. Their differences between two substrates under one metal beat predicting none, though for electrons only narrowly without the gaps of over 5 eV, but those between two metals on one substrate didn't: they were 0.44 eV off against 0.38, though 70% of those measured at 0.2 eV or more had the right sign. The works were compared with those of 62 pairs, mostly from liquid drops on ceramics or glass and then raised by 28% (the median by which the solid metals' calculated surface energies exceed their liquids' measured surface tensions), and were 0.76 J/m² too high on average, most of all on nitrides, SiC and diamond, and their differences were worse than predicting none (1.04 against 0.54 J/m²). The dipole is unchecked. Where two metals' barriers were calculated to differ by 0.65 eV or more, the measured difference was typically a third of that, so a ranking of metals is the calculation's, and may not hold in real contacts. The 25 electron barriers that were calculated at 0.6 eV or less, with 1.5 eV or more for holes, were 0.5 eV too low on average. About a fifth of the library was added after this comparison: most of its magnets, ordered alloys and semimetals, every crystal of over 24 atoms, and those with Pr, Nd or a noble gas. Eleven electron barriers with those metals, seven of them Cr's, were then 0.77 eV off, or 0.43 without Cr on BN, which was 2.2 eV too low. Three more were stopped unfinished.", "properties": {"electron barrier": {"bar": "missed, with an error in a change of substrate of 0.63 eV, against a bar of 0.40 and 1.31 for predicting no change", "least_change_taken_as_resolved": "0.65 eV"}, "hole barrier": {"bar": "missed, with an error in a change of substrate of 0.80 eV, against a bar of 0.40 and 1.71 for predicting no change", "least_change_taken_as_resolved": "0.8 eV"}}, "failed": {"a barrier's change between two metals on one substrate": "an error of 0.44 eV, against a bar of 0.40 and 0.38 for predicting no change", "work of separation": "an error in a change of 1.04 J/m², against a bar of 0.45 and 0.54 for predicting no change"}}, "known_limit": "Against measurements of liquid metals on crystals with a gap, this method's works of separation did worse than predicting no change. They are those of ideal, clean faces, and can be many times the measured ones, above all on diamond, SiC and nitrides.", "warnings": ["Nothing tests how far the two crystals would react in time, or whether this interface could be grown. Other faces, endings or oxygen contents can give very different values."], "caution": "Some of these results are doubtful; see the notes after them.", "substrate": {"formula": "WS2", "space_group": "P6_3/mmc", "lattice_lengths_A": [3.167, 3.167, 12.419], "face": "(0001)", "cells_in_the_ending": 1, "outer_planes_before_relaxing": "S, W at 1.6 Å", "on_the_relaxed_bare_face": "each element's outermost atom lies at a depth of 0.0 Å for S and 1.6 Å for W", "hse06_gap_eV": 1.5, "r2scan_rvv10_gap_without_spin_orbit_coupling_eV": 1.11, "spin_orbit_coupling_included": true, "bare_ionisation_energy_eV": 5.46, "bare_electron_affinity_eV": 3.95}, "film": {"formula": "MoTe2", "space_group": "P2_1/m", "lattice_lengths_A": [6.331, 3.497, 14.167], "face": "(001)", "cells_in_the_ending": 1, "outer_planes_before_relaxing": "Te, Te at 0.6 Å, Mo₂ at 2.1 Å", "on_the_relaxed_bare_face": "each element's outermost atom lies at a depth of 0.0 Å for Te and 1.9 Å for Mo", "note": "The lattice lengths are the unstrained crystal's, and the bare levels the strained film's.", "bare_work_function_eV": 4.75}, "fit": "3 cells of MoTe₂(001) on 8 of WS₂(0001), with [100] along [11-20], in 69.5 Å² and 132 atoms; the film is strained by +4.6% and +0.1% in the plane and −3.4% along its normal", "values": {"electron_barrier_eV": 0.85, "hole_barrier_eV": 0.66, "work_of_separation_J_per_m2": 0.29, "shortest_distance_across_A": 3.58, "interface_dipole_eV": -0.05}, "standard_errors": {"interface_dipole_eV": 0.01, "shortest_distance_across_A": 0.02}, "definitions": {"electron_barrier_eV": "The substrate's conduction edge less the Fermi level.", "hole_barrier_eV": "The Fermi level less the substrate's valence edge.", "work_of_separation_J_per_m2": "The energy to part the interface into two relaxed slabs, with the film still strained.", "shortest_distance_across_A": "The shortest distance between an atom of the substrate and one of the film.", "interface_dipole_eV": "How far joining raises the film's levels against the substrate's, from where a common vacuum level puts them.", "standard_errors": "Rough allowances for tied endings, a field in a slab, charge in r²SCAN's bands or a semimetal's gap on the k-mesh. They aren't statistical, and leave out the method's own error."}, "search": ["the learned potential PET-MAD, with D3's dispersion, relaxed 32 placings of 2 pairs of endings, and has a work of separation of 0.37 J/m² for this one", "WS₂ ends, before relaxing and in one cell of its face, in S, W at 1.6 Å", "MoTe₂ ends, before relaxing and in one cell of its face, in Te, Te at 0.6 Å, Mo₂ at 2.1 Å"], "other_endings": ["in the same DFT with MoTe₂ ending in another arrangement of the same planes, which ranks 0.00 J/m² behind: electron barrier 0.85 eV, hole barrier 0.66 eV, dipole −0.04 eV and work of separation 0.29 J/m², with a bare work function of 4.76 eV for MoTe₂ and Te–S nearest across (its joined cell's furthest atom, of Te, moved 0.37 Å)", "another pair of endings ties with the first, in this ranking or in the potential's alone, so its values could have come first"], "bonding": "shortest distance across 3.58 Å (Te–S, the film's atom first); contacts within 1.17 times their covalent radii and 0.7 Å of both atoms' shortest: none", "structure": {"cell_A": [[6.335, 0.0, 0.0], [0.0, 10.972, 0.0], [0.0, 0.0, 50.4]], "symbols": "S W S S W S S W S S W S S W S S W S S W S S W S S W S S W S S W S S W S S W S S W S S W S S W S S W S S W S S W S S W S S W S S W S S W S S W S S W S S W S S W S S W S S W S S W S S W S S W S Te Te Mo Mo Te Te Te Te Mo Mo Te Te Te Te Mo Mo Te Te Te Te Mo Mo Te Te Te Te Mo Mo Te Te Te Te Mo Mo Te Te", "substrate_atoms": 96, "positions_from_the_learned_potential_A": [[1.58, 0.91, 7.4], [6.33, 1.83, 8.96], [1.58, 0.91, 10.53], [-0.0, 1.83, 13.58], [1.58, 0.91, 15.14], [-0.0, 1.83, 16.7], [1.58, 0.91, 19.79], [-0.0, 1.83, 21.35], [1.58, 0.91, 22.91], [6.33, 1.83, 25.97], [1.58, 0.92, 27.54], [0.0, 1.84, 29.11], [4.75, 0.91, 7.4], [3.17, 1.83, 8.96], [4.75, 0.91, 10.53], [3.17, 1.83, 13.58], [4.75, 0.91, 15.14], [3.17, 1.83, 16.7], [4.75, 0.91, 19.79], [3.17, 1.83, 21.35], [4.75, 0.91, 22.91], [3.17, 1.83, 25.97], [4.75, 0.92, 27.54], [3.17, 1.84, 29.1], [3.17, 3.66, 7.4], [1.58, 4.57, 8.96], [3.17, 3.66, 10.53], [1.58, 4.57, 13.58], [3.17, 3.66, 15.14], [1.58, 4.57, 16.7], [3.17, 3.66, 19.79], [1.58, 4.57, 21.35], [3.17, 3.66, 22.91], [1.58, 4.58, 25.96], [3.17, 3.67, 27.53], [1.58, 4.6, 29.07], [1.58, 6.4, 7.4], [6.33, 7.31, 8.96], [1.58, 6.4, 10.53], [-0.0, 7.31, 13.58], [1.58, 6.4, 15.14], [-0.0, 7.31, 16.7], [1.58, 6.4, 19.79], [-0.0, 7.31, 21.35], [1.58, 6.4, 22.91], [6.33, 7.33, 25.95], [1.58, 6.42, 27.52], [6.33, 7.32, 29.09], [0.0, 3.66, 7.4], [4.75, 4.57, 8.96], [0.0, 3.66, 10.53], [4.75, 4.57, 13.58], [6.33, 3.66, 15.14], [4.75, 4.57, 16.7], [6.33, 3.66, 19.79], [4.75, 4.57, 21.35], [6.33, 3.66, 22.91], [4.75, 4.57, 25.96], [6.33, 3.66, 27.53], [4.75, 4.58, 29.09], [4.75, 6.4, 7.4], [3.17, 7.31, 8.96], [4.75, 6.4, 10.53], [3.17, 7.31, 13.58], [4.75, 6.4, 15.14], [3.17, 7.31, 16.7], [4.75, 6.4, 19.79], [3.17, 7.31, 21.35], [4.75, 6.4, 22.91], [3.17, 7.32, 25.95], [4.76, 6.4, 27.52], [3.18, 7.32, 29.07], [3.17, 9.14, 7.4], [1.58, 10.06, 8.96], [3.17, 9.14, 10.53], [1.58, 10.06, 13.58], [3.17, 9.14, 15.14], [1.58, 10.06, 16.7], [3.17, 9.14, 19.79], [1.58, 10.06, 21.35], [3.17, 9.14, 22.91], [1.58, 10.07, 25.96], [3.17, 9.15, 27.52], [1.58, 10.05, 29.08], [0.0, 9.14, 7.4], [4.75, 10.06, 8.96], [0.0, 9.14, 10.53], [4.75, 10.06, 13.58], [6.33, 9.14, 15.14], [4.75, 10.06, 16.7], [6.33, 9.14, 19.79], [4.75, 10.06, 21.35], [6.33, 9.14, 22.91], [4.75, 10.07, 25.96], [6.33, 9.15, 27.52], [4.75, 10.06, 29.1], [4.99, 3.55, 43.0], [1.79, 1.72, 42.4], [5.62, 1.72, 41.08], [3.34, 3.55, 40.87], [0.84, 3.55, 39.59], [3.97, 1.73, 38.96], [1.02, 1.72, 36.21], [4.35, 3.61, 35.7], [0.49, 3.73, 34.37], [2.78, 1.92, 34.23], [5.34, 1.75, 32.99], [2.15, 3.57, 32.25], [4.99, 7.21, 43.0], [1.79, 5.38, 42.4], [5.62, 5.38, 41.08], [3.34, 7.21, 40.87], [0.84, 7.21, 39.59], [3.97, 5.39, 38.96], [1.16, 5.41, 36.35], [4.32, 7.18, 35.73], [0.47, 7.2, 34.42], [2.78, 5.38, 34.18], [5.29, 5.41, 32.79], [2.07, 7.18, 32.25], [4.99, 10.87, 43.0], [1.79, 9.04, 42.4], [5.62, 9.04, 41.08], [3.34, 10.87, 40.87], [0.84, 10.87, 39.59], [3.97, 9.04, 38.96], [1.12, 9.01, 36.36], [4.25, 10.84, 35.56], [0.48, 10.68, 34.39], [2.77, 8.86, 34.21], [5.27, 8.96, 32.84], [2.24, 10.9, 32.41]], "relaxed_positions_A": [[1.58, 0.91, 7.4], [6.33, 1.83, 8.96], [1.58, 0.91, 10.53], [0.0, 1.83, 13.58], [1.58, 0.91, 15.14], [0.0, 1.83, 16.7], [1.58, 0.91, 19.79], [0.0, 1.83, 21.35], [1.58, 0.91, 22.91], [6.33, 1.83, 26.05], [1.58, 0.91, 27.62], [-0.0, 1.82, 29.19], [4.75, 0.91, 7.4], [3.17, 1.83, 8.96], [4.75, 0.91, 10.53], [3.17, 1.83, 13.58], [4.75, 0.91, 15.14], [3.17, 1.83, 16.7], [4.75, 0.91, 19.79], [3.17, 1.83, 21.35], [4.75, 0.91, 22.91], [3.16, 1.83, 26.05], [4.75, 0.91, 27.62], [3.16, 1.82, 29.18], [3.17, 3.66, 7.4], [1.58, 4.57, 8.96], [3.17, 3.66, 10.53], [1.58, 4.57, 13.58], [3.17, 3.66, 15.14], [1.58, 4.57, 16.7], [3.17, 3.66, 19.79], [1.58, 4.57, 21.35], [3.17, 3.66, 22.91], [1.58, 4.57, 26.05], [3.16, 3.65, 27.62], [1.58, 4.58, 29.17], [1.58, 6.4, 7.4], [6.33, 7.31, 8.96], [1.58, 6.4, 10.53], [0.0, 7.31, 13.58], [1.58, 6.4, 15.14], [0.0, 7.31, 16.7], [1.58, 6.4, 19.79], [0.0, 7.31, 21.35], [1.58, 6.4, 22.91], [6.33, 7.31, 26.04], [1.58, 6.4, 27.6], [6.33, 7.31, 29.17], [0.0, 3.66, 7.4], [4.75, 4.57, 8.96], [0.0, 3.66, 10.53], [4.75, 4.57, 13.58], [6.33, 3.66, 15.14], [4.75, 4.57, 16.7], [6.33, 3.66, 19.79], [4.75, 4.57, 21.35], [6.33, 3.66, 22.91], [4.75, 4.56, 26.05], [6.33, 3.65, 27.62], [4.74, 4.57, 29.18], [4.75, 6.4, 7.4], [3.17, 7.31, 8.96], [4.75, 6.4, 10.53], [3.17, 7.31, 13.58], [4.75, 6.4, 15.14], [3.17, 7.31, 16.7], [4.75, 6.4, 19.79], [3.17, 7.31, 21.35], [4.75, 6.4, 22.91], [3.17, 7.31, 26.04], [4.75, 6.39, 27.6], [3.17, 7.31, 29.16], [3.17, 9.14, 7.4], [1.58, 10.06, 8.96], [3.17, 9.14, 10.53], [1.58, 10.06, 13.58], [3.17, 9.14, 15.14], [1.58, 10.06, 16.7], [3.17, 9.14, 19.79], [1.58, 10.06, 21.35], [3.17, 9.14, 22.91], [1.58, 10.06, 26.04], [3.17, 9.14, 27.6], [1.57, 10.04, 29.16], [0.0, 9.14, 7.4], [4.75, 10.06, 8.96], [0.0, 9.14, 10.53], [4.75, 10.06, 13.58], [6.33, 9.14, 15.14], [4.75, 10.06, 16.7], [6.33, 9.14, 19.79], [4.75, 10.06, 21.35], [6.33, 9.14, 22.91], [4.75, 10.06, 26.04], [6.33, 9.14, 27.6], [4.75, 10.05, 29.18], [5.1, 3.56, 43.41], [1.9, 1.73, 42.8], [5.73, 1.73, 41.49], [3.45, 3.56, 41.28], [0.95, 3.56, 40.0], [4.08, 1.74, 39.37], [1.01, 1.73, 36.64], [4.23, 3.57, 36.0], [0.41, 3.57, 34.73], [2.68, 1.72, 34.52], [5.19, 1.73, 33.19], [2.08, 3.54, 32.61], [5.1, 7.22, 43.41], [1.9, 5.39, 42.8], [5.73, 5.39, 41.49], [3.45, 7.22, 41.28], [0.95, 7.22, 40.0], [4.08, 5.39, 39.37], [1.02, 5.39, 36.64], [4.22, 7.22, 36.0], [0.4, 7.22, 34.74], [2.68, 5.39, 34.51], [5.2, 5.39, 33.18], [2.04, 7.22, 32.61], [5.1, 10.88, 43.41], [1.9, 9.05, 42.8], [5.73, 9.05, 41.49], [3.45, 10.88, 41.28], [0.95, 10.87, 40.0], [4.08, 9.05, 39.37], [1.02, 9.05, 36.64], [4.22, 10.87, 36.01], [0.41, 10.86, 34.73], [2.68, 9.05, 34.51], [5.2, 9.04, 33.17], [2.08, 10.89, 32.61]], "largest_force_eV_per_A": 0.06}, "notes_on_the_results": {"warnings": ["MoTe₂ has few states at its Fermi level, which its faces, strain or doping can therefore move, and it's calculated without spin–orbit coupling."]}, "run_times": ["structure search with the learned potential PET-MAD and D3 (132 atoms): 211 s on 16 vCPUs (AMD EPYC).", "r²SCAN+rVV10 potentials and edges of a bulk crystal in our DFT code (6 atoms): 7 s on 16 vCPUs (AMD EPYC).", "HSE06 band edges of a bulk crystal in our DFT code (6 atoms): 10 s on 16 vCPUs (AMD EPYC).", "r²SCAN+rVV10 relaxation of a slab in our DFT code, 5 runs (36 to 132 atoms): 48 to 1,519 s each on 16 vCPUs (Intel Xeon).", "r²SCAN+rVV10 single point of a slab in our DFT code, 3 runs (96 to 132 atoms): 137 to 574 s each on 60 vCPUs (Intel Xeon).", "r²SCAN+rVV10 single point of a slab in our DFT code, 2 runs (36 atoms): 118 to 164 s each on 16 vCPUs (Intel Xeon)."]}